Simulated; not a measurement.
{"material": "Pnnm RuSb₂(110) on F-43m ZnSe(110)", "family": "junctions of semiconductors and insulators", "design": {"substrate": "ZnSe", "film": "RuSb2", "fit": 1}, "method": "One abrupt interface between two stoichiometric slabs in vacuum, at 0 K, with the film strained to the substrate. Each crystal was relaxed beforehand in r²SCAN+rVV10 in VASP. The learned potential PET-MAD ranked its faces and endings, and with D3 chose the arrangement, and but for a ferromagnet set the film's thinning and inner displacements and each slab's far face, which DFT holds as they are. r²SCAN+rVV10 in our DFT code (PAW, 480 eV, dipole correction) relaxed up to 6 Å on each side of the interface, and the same atoms of each slab alone, for up to three pairs of endings. The values are those of the pair with the highest work of separation less what its two cuts cost in the potential. Band edges are those of the unstrained bulk crystals in HSE06, plus any spin–orbit shift from r²SCAN in VASP, lined up by the atoms' potentials in each slab's middle, and followed to the interface along any field there.", "check_against_measurements": {"summary": "The valence offsets were compared with published measurements on 103 pairs, whatever face was measured, and the conduction offsets on 40, many of them derived from measured gaps. They were 0.91 and 0.93 eV off (root mean square). Half of the valence offsets were within 0.38 eV, but 19 missed by over 1 eV, and the worst by 3.9 eV. Sorted afterwards, those with a face that is said to be made neutral by a partly filled plane, or with a warning of a field, did no better than predicting no change, and those with a gap of over 6 eV were about 1.2 eV off. The work and the dipole are unchecked. About a fifth of the library was added after this comparison: most of its magnets, ordered alloys and semimetals, every crystal of over 24 atoms, and those with Pr, Nd or a noble gas.", "properties": {"valence offset": {"bar": "missed, with a mean error in a change of 0.92 eV, against a bar of 0.35 and 1.76 for predicting no change", "least_change_taken_as_resolved": "0.95 eV"}, "conduction offset": {"bar": "missed, with a mean error in a change of 0.70 eV, against a bar of 0.35 and 1.42 for predicting no change", "least_change_taken_as_resolved": "0.95 eV"}}}, "known_limit": "Our DFT code often warns that a k-mesh, which is shifted off Γ, lacks the crystal's symmetry. For 107 bulk crystals with that warning, the HSE06 gaps were within 0.1 eV of VASP's. Its effect on the slabs is untested.", "warnings": ["Nothing tests whether the two crystals would react, or whether this interface could be grown. Other faces, endings or oxygen contents can give very different values."], "caution": "Some of these results are doubtful; see the notes after them.", "substrate": {"formula": "ZnSe", "space_group": "F-43m", "lattice_lengths_A": [5.645, 5.645, 5.645], "face": "(110)", "cells_in_the_ending": 1, "outer_planes_before_relaxing": "ZnSe, ZnSe at 2.0 Å", "hse06_gap_eV": 2.34, "spin_orbit_coupling_included": true, "bare_ionisation_energy_eV": 6.18, "bare_electron_affinity_eV": 3.84}, "film": {"formula": "RuSb2", "space_group": "Pnnm", "lattice_lengths_A": [5.96, 6.696, 3.201], "face": "(110)", "cells_in_the_ending": 1, "outer_planes_before_relaxing": "Sb, Sb at 1.3 Å, Ru₂ at 2.0 Å, Sb at 2.8 Å", "hse06_gap_eV": 0.52, "spin_orbit_coupling_included": true, "bare_ionisation_energy_eV": 5.03, "bare_electron_affinity_eV": 4.51}, "fit": "3 cells of RuSb₂(110) on 4 of ZnSe(110), with [001] along [1-1-1], in 90.1 Å² and 170 atoms; the film is strained by +2.8% and +1.8% in the plane and −0.8% along its normal", "values": {"valence_offset_eV": 0.78, "conduction_offset_eV": -1.04, "work_of_separation_J_per_m2": 0.52, "shortest_distance_across_A": 2.67, "interface_dipole_eV": -0.36, "alignment": "straddling (type I), with the lower conduction edge in RuSb₂ and the higher valence edge in RuSb₂"}, "standard_errors": {}, "definitions": {"valence_offset_eV": "The film's valence edge less the substrate's.", "conduction_offset_eV": "The film's conduction edge less the substrate's.", "work_of_separation_J_per_m2": "The energy to part the interface into two relaxed slabs, with the film still strained.", "shortest_distance_across_A": "The shortest distance between an atom of the substrate and one of the film.", "interface_dipole_eV": "How far joining raises the film's levels against the substrate's, from where a common vacuum level puts them."}, "search": ["the learned potential PET-MAD, with D3's dispersion, relaxed 32 placings, and has a work of separation of 0.57 J/m² for this one", "ZnSe ends, before relaxing and in one cell of its face, in ZnSe, ZnSe at 2.0 Å", "RuSb₂ ends, before relaxing and in one cell of its face, in Sb, Sb at 1.3 Å, Ru₂ at 2.0 Å, Sb at 2.8 Å"], "other_endings": [], "bonding": "shortest distance across 2.67 Å (Sb–Zn, the film's atom first); contacts within 1.17 times their covalent radii and 0.7 Å of both atoms' shortest: Sb–Zn 3.3 per nm² at 2.67–2.77 Å, Sb–Se 1.1 per nm² at 2.73 Å", "structure": {"cell_A": [[7.983, 5.645, 0.0], [-7.983, 5.645, 0.0], [0.0, 0.0, 56.0]], "symbols": "Zn Se Zn Se Zn Se Zn Se Zn Se Zn Se Zn Se Zn Se Zn Se Zn Se Zn Se Zn Se Zn Se Zn Se Zn Se Zn Se Zn Se Zn Se Zn Se Zn Se Zn Se Zn Se Zn Se Zn Se Zn Se Zn Se Zn Se Zn Se Zn Se Zn Se Zn Se Zn Se Zn Se Zn Se Zn Se Zn Se Zn Se Zn Se Zn Se Zn Se Sb Sb Ru Ru Sb Sb Sb Sb Ru Ru Sb Sb Sb Sb Ru Ru Sb Sb Sb Sb Ru Ru Sb Sb Sb Sb Ru Ru Sb Sb Sb Sb Ru Ru Sb Sb Sb Sb Ru Ru Sb Sb Sb Sb Ru Ru Sb Sb Sb Sb Ru Ru Sb Sb Sb Sb Ru Ru Sb Sb Sb Sb Ru Ru Sb Sb Sb Sb Ru Ru Sb Sb Sb Sb Ru Ru Sb Sb Sb Sb Ru Ru Sb Sb Sb Sb Ru Ru Sb Sb", "substrate_atoms": 80, "positions_from_the_learned_potential_A": [[-2.0, 8.88, 7.97], [-0.0, 10.0, 7.34], [-3.99, 5.63, 9.4], [-2.0, 7.05, 9.51], [-1.99, 8.48, 11.5], [3.99, 4.25, 11.46], [-3.99, 5.64, 13.47], [-2.0, 7.06, 13.47], [-2.0, 8.47, 15.47], [3.99, 4.23, 15.47], [-3.99, 5.64, 17.47], [-2.0, 7.06, 17.47], [-2.0, 8.47, 19.46], [3.99, 4.23, 19.46], [-4.0, 5.69, 21.4], [-1.99, 7.08, 21.48], [-2.04, 8.46, 23.51], [4.01, 4.28, 23.61], [-4.02, 5.68, 25.31], [-2.08, 7.14, 25.57], [1.99, 3.24, 7.97], [3.99, 4.36, 7.34], [0.0, 11.28, 9.4], [-5.99, 7.05, 9.51], [2.0, 2.83, 11.5], [0.0, 4.25, 11.46], [0.0, 0.0, 13.47], [2.0, 1.41, 13.47], [2.0, 2.82, 15.47], [0.0, 4.23, 15.47], [0.0, 0.0, 17.47], [2.0, 1.41, 17.47], [2.0, 2.82, 19.46], [0.0, 4.23, 19.46], [-7.96, 5.64, 21.45], [2.0, 1.45, 21.51], [2.06, 2.78, 23.61], [0.02, 4.15, 23.3], [0.03, 0.4, 25.06], [2.04, 1.45, 25.69], [1.99, 8.88, 7.97], [-3.99, 4.36, 7.34], [0.0, 5.63, 9.4], [2.0, 7.05, 9.51], [2.0, 8.48, 11.5], [0.0, 9.9, 11.46], [0.0, 5.64, 13.47], [2.0, 7.06, 13.47], [2.0, 8.47, 15.47], [-0.0, 9.88, 15.47], [0.0, 5.64, 17.47], [2.0, 7.06, 17.47], [2.0, 8.47, 19.46], [-0.0, 9.88, 19.46], [0.0, 5.67, 21.4], [2.0, 7.05, 21.44], [2.0, 8.49, 23.4], [-0.02, 9.88, 23.49], [-0.17, 5.72, 25.04], [1.98, 6.88, 25.24], [-2.0, 3.24, 7.97], [-0.0, 4.36, 7.34], [3.99, 5.63, 9.4], [5.99, 7.05, 9.51], [-1.99, 2.83, 11.5], [-3.99, 4.25, 11.46], [3.99, 5.64, 13.47], [5.99, 7.06, 13.47], [-2.0, 2.82, 15.47], [-3.99, 4.23, 15.47], [3.99, 5.64, 17.47], [5.99, 7.06, 17.47], [-2.0, 2.82, 19.46], [-3.99, 4.23, 19.46], [3.98, 5.59, 21.5], [5.97, 7.01, 21.43], [-2.03, 2.83, 23.35], [-4.01, 4.25, 23.36], [4.17, 5.73, 25.61], [-1.95, 1.68, 25.46], [1.36, 7.76, 48.66], [3.17, 2.37, 47.59], [3.39, 4.88, 46.87], [-0.68, 7.82, 46.96], [0.84, 5.68, 46.13], [0.34, 9.2, 44.88], [4.0, 4.02, 44.5], [0.81, 5.72, 43.25], [0.97, 8.3, 42.48], [2.3, 3.6, 42.48], [-1.52, 9.0, 41.72], [3.3, 5.02, 40.46], [1.62, 7.38, 40.09], [-1.55, 9.05, 38.83], [3.94, 4.1, 38.07], [-0.05, 6.92, 38.07], [1.45, 4.8, 37.3], [0.95, 8.35, 36.04], [-0.73, 10.71, 35.68], [1.42, 4.85, 34.41], [1.59, 7.43, 33.65], [2.92, 2.72, 33.65], [-0.9, 8.12, 32.89], [3.92, 4.15, 31.66], [2.33, 6.56, 31.3], [-0.96, 8.14, 30.03], [7.13, 5.12, 29.3], [0.81, 6.26, 29.26], [2.11, 4.04, 28.65], [1.14, 8.16, 27.48], [-1.3, 5.87, 48.66], [0.51, 0.49, 47.59], [0.73, 3.0, 46.87], [-3.34, 5.94, 46.96], [-1.82, 3.8, 46.13], [-2.32, 7.31, 44.88], [1.34, 2.14, 44.5], [-1.85, 3.84, 43.25], [-1.69, 6.42, 42.48], [-0.36, 1.72, 42.48], [-4.18, 7.12, 41.72], [0.64, 3.14, 40.46], [-1.04, 5.5, 40.09], [-4.21, 7.17, 38.83], [1.28, 2.22, 38.07], [-2.71, 5.04, 38.07], [-1.21, 2.92, 37.3], [-1.71, 6.47, 36.04], [-3.4, 8.82, 35.68], [-1.24, 2.97, 34.41], [-1.07, 5.55, 33.65], [0.26, 0.84, 33.65], [-3.56, 6.24, 32.89], [1.2, 2.34, 31.64], [-0.47, 4.73, 31.14], [-3.6, 6.26, 29.96], [4.52, 3.24, 29.35], [-2.27, 3.98, 29.22], [-0.7, 1.96, 28.67], [-0.67, 5.09, 27.53], [-3.96, 3.99, 48.66], [5.83, 4.25, 47.59], [6.05, 6.76, 46.87], [1.98, 9.7, 46.96], [3.5, 7.56, 46.13], [-4.98, 5.43, 44.88], [6.66, 5.9, 44.5], [3.47, 7.6, 43.25], [-4.35, 4.54, 42.48], [4.96, 5.48, 42.48], [-6.84, 5.23, 41.72], [5.96, 6.91, 40.46], [-3.7, 3.62, 40.09], [-6.87, 5.28, 38.83], [6.6, 5.98, 38.07], [2.61, 8.8, 38.07], [4.11, 6.68, 37.3], [-4.37, 4.59, 36.04], [-6.06, 6.94, 35.68], [4.08, 6.73, 34.41], [-3.73, 3.66, 33.65], [5.58, 4.61, 33.65], [1.76, 10.01, 32.89], [6.55, 6.02, 31.64], [-3.15, 2.71, 31.28], [-6.25, 4.47, 30.02], [1.81, 1.53, 29.25], [3.2, 7.98, 29.16], [4.56, 5.74, 28.28], [-3.84, 3.77, 27.26]], "relaxed_positions_A": [[-2.0, 8.88, 7.97], [-0.0, 10.0, 7.34], [-3.99, 5.63, 9.4], [-2.0, 7.05, 9.51], [-1.99, 8.48, 11.5], [3.99, 4.25, 11.46], [-3.99, 5.64, 13.47], [-2.0, 7.06, 13.47], [-2.0, 8.47, 15.47], [3.99, 4.23, 15.47], [-3.99, 5.64, 17.47], [-2.0, 7.06, 17.47], [-2.0, 8.47, 19.46], [3.99, 4.23, 19.46], [-4.01, 5.7, 21.41], [-2.0, 7.09, 21.48], [-2.07, 8.45, 23.54], [3.99, 4.29, 23.6], [-3.98, 5.67, 25.37], [-2.07, 7.18, 25.59], [1.99, 3.24, 7.97], [3.99, 4.36, 7.34], [0.0, 11.28, 9.4], [-5.99, 7.05, 9.51], [2.0, 2.83, 11.5], [0.0, 4.25, 11.46], [0.0, 0.0, 13.47], [2.0, 1.41, 13.47], [2.0, 2.82, 15.47], [0.0, 4.23, 15.47], [0.0, 0.0, 17.47], [2.0, 1.41, 17.47], [2.0, 2.82, 19.46], [0.0, 4.23, 19.46], [-7.96, 5.64, 21.46], [1.99, 1.45, 21.51], [2.06, 2.77, 23.63], [0.01, 4.15, 23.27], [0.02, 0.44, 25.06], [2.06, 1.45, 25.71], [1.99, 8.88, 7.97], [-3.99, 4.36, 7.34], [0.0, 5.63, 9.4], [2.0, 7.05, 9.51], [2.0, 8.48, 11.5], [0.0, 9.9, 11.46], [0.0, 5.64, 13.47], [2.0, 7.06, 13.47], [2.0, 8.47, 15.47], [0.0, 9.88, 15.47], [0.0, 5.64, 17.47], [2.0, 7.06, 17.47], [2.0, 8.47, 19.46], [0.0, 9.88, 19.46], [0.0, 5.69, 21.39], [2.0, 7.08, 21.46], [1.98, 8.5, 23.46], [-0.04, 9.89, 23.51], [-0.21, 5.8, 24.95], [1.97, 6.88, 25.31], [-2.0, 3.24, 7.97], [-0.0, 4.36, 7.34], [3.99, 5.63, 9.4], [5.99, 7.05, 9.51], [-1.99, 2.83, 11.5], [-3.99, 4.25, 11.46], [3.99, 5.64, 13.47], [5.99, 7.06, 13.47], [-2.0, 2.82, 15.47], [-3.99, 4.23, 15.47], [3.99, 5.64, 17.47], [5.99, 7.06, 17.47], [-2.0, 2.82, 19.46], [-3.99, 4.23, 19.46], [3.96, 5.6, 21.51], [5.97, 7.0, 21.42], [-2.06, 2.85, 23.32], [-4.02, 4.27, 23.37], [4.18, 5.68, 25.67], [-2.0, 1.71, 25.44], [1.4, 7.68, 48.7], [3.21, 2.29, 47.63], [3.43, 4.8, 46.91], [-0.64, 7.74, 47.0], [0.87, 5.6, 46.17], [0.38, 9.12, 44.92], [4.04, 3.94, 44.53], [0.84, 5.64, 43.28], [1.01, 8.22, 42.52], [2.34, 3.52, 42.52], [-1.48, 8.92, 41.76], [3.34, 4.94, 40.5], [1.66, 7.3, 40.13], [-1.51, 8.97, 38.87], [3.98, 4.02, 38.11], [-0.01, 6.84, 38.11], [1.49, 4.72, 37.34], [0.99, 8.27, 36.08], [-0.7, 10.63, 35.71], [1.46, 4.77, 34.45], [1.63, 7.35, 33.69], [2.96, 2.64, 33.69], [-0.87, 8.05, 32.93], [3.95, 4.09, 31.69], [2.29, 6.49, 31.28], [-0.96, 8.09, 30.06], [7.14, 5.01, 29.32], [0.64, 5.98, 29.31], [2.13, 3.87, 28.68], [1.08, 8.0, 27.63], [-1.26, 5.8, 48.7], [0.55, 0.41, 47.63], [0.77, 2.92, 46.91], [-3.3, 5.86, 47.0], [-1.79, 3.72, 46.17], [-2.28, 7.24, 44.92], [1.38, 2.06, 44.53], [-1.82, 3.76, 43.28], [-1.65, 6.34, 42.52], [-0.32, 1.64, 42.52], [-4.14, 7.04, 41.76], [0.68, 3.06, 40.5], [-1.0, 5.42, 40.13], [-4.17, 7.09, 38.87], [1.32, 2.14, 38.11], [-2.67, 4.96, 38.11], [-1.17, 2.84, 37.34], [-1.67, 6.39, 36.08], [-3.36, 8.74, 35.71], [-1.2, 2.89, 34.45], [-1.03, 5.47, 33.69], [0.3, 0.76, 33.69], [-3.53, 6.16, 32.93], [1.28, 2.22, 31.71], [-0.39, 4.6, 31.32], [-3.53, 6.21, 29.98], [4.57, 3.21, 29.39], [-2.05, 4.01, 29.32], [-0.52, 1.91, 28.74], [-0.41, 4.61, 27.34], [-3.92, 3.91, 48.7], [5.87, 4.17, 47.63], [6.09, 6.68, 46.91], [2.02, 9.62, 47.0], [3.54, 7.48, 46.17], [-4.94, 5.35, 44.92], [6.7, 5.82, 44.53], [3.51, 7.52, 43.28], [-4.31, 4.46, 42.52], [5.0, 5.4, 42.52], [-6.8, 5.16, 41.76], [6.0, 6.83, 40.5], [-3.67, 3.54, 40.13], [-6.83, 5.21, 38.87], [6.64, 5.9, 38.11], [2.65, 8.73, 38.11], [4.15, 6.6, 37.34], [-4.33, 4.51, 36.08], [-6.02, 6.86, 35.71], [4.12, 6.65, 34.45], [-3.69, 3.58, 33.69], [5.62, 4.53, 33.69], [1.8, 9.93, 32.93], [6.59, 5.93, 31.66], [-3.09, 2.67, 31.29], [-6.23, 4.43, 30.04], [1.97, 1.39, 29.4], [3.27, 7.92, 29.21], [4.67, 5.67, 28.35], [-3.69, 3.76, 27.35]], "largest_force_eV_per_A": 0.054}, "notes_on_the_results": {"warnings": ["Alone, the slab of RuSb₂ has states deep in its gap, as a face that isn't fully reconstructed does. Its bare levels, the dipole and the work may therefore be far from a real surface's.", "The joined cell has next to no gap in r²SCAN, so the offsets depend on how the states there are filled."]}, "run_times": ["structure search with the learned potential PET-MAD and D3 (170 atoms): 202 s on 16 vCPUs (AMD EPYC).", "r²SCAN+rVV10 potentials and edges of a bulk crystal in our DFT code, 2 runs (2 to 6 atoms): 5 s each on 16 vCPUs (AMD EPYC, Intel Xeon).", "HSE06 band edges of a bulk crystal in our DFT code, 2 runs (2 to 6 atoms): 6 to 38 s each on 16 vCPUs (AMD EPYC, Intel Xeon).", "r²SCAN+rVV10 relaxation of a slab in our DFT code, 3 runs (80 to 170 atoms): 66 to 3,680 s each on 16 vCPUs (AMD EPYC, Intel Xeon).", "r²SCAN+rVV10 single point of a slab in our DFT code, 3 runs (80 to 170 atoms): 40 to 307 s each on 16 vCPUs (AMD EPYC, Intel Xeon)."]}